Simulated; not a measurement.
{"property": "energy of slip along a plane", "host": "Ni3Ga", "host_structure": "L1₂", "slip": "slip by 1/2[1 -1 0] on (1 1 1)", "series": ["The slip by 1/2[1 -1 0] on (1 1 1) in L1₂ crystals", "Slip in L1₂ Ni3Ga"], "definition": "It's the generalised stacking-fault energy: the excess over the perfect crystal, for each unit of area, as the crystal above a plane slips on that below. Its highest value is the unstable fault energy, and isn't a dislocation's Peierls barrier. On the straight path the atoms and the cell relax only along the normal. On the free path they also relax sideways, at right angles to the vector. No atom relaxes along the vector, and the plane keeps its smallest cell, so a lower route may exist. Where the plane has unlike gaps between its layers of atoms, the curve is for one of them, which the structure shows.", "method": "r²SCAN, with plane waves and PAW, in a leaning periodic cell of 44 atoms with no vacuum, and one slip plane in its 22 Å. The learned potential PET-MAD mapped 99 shifts, up to 0.9 Å to either side of the straight path. Its lowest route gave the free path's starts. The plane waves faded out smoothly about a cutoff of 480 eV, with Gaussian smearing of 0.2 eV, and energies are taken to zero width. It was relaxed on 7×7×1 k-points, and its energy is on 11×11×2. r²SCAN gives the perfect crystal a moment of up to 0.33 μB an atom, though it isn't a magnet, so every run was without spin. PBEsol, RPBE and LDA repeated the highest points and the end as single points on r²SCAN's structures, at 360, 360 and 360 eV. The structures were scaled by 0.998 for PBEsol, 1.023 for RPBE and 0.987 for LDA, which brings the pure host to that functional's own volume. There is no spin–orbit coupling, and no vibration or temperature. Neighbours are listed out to 3.05 Å, or to 1.22 times the nearest one's distance if that is more.", "known_errors": "The energy of slip hasn't been checked against measurements. Cells half as long again moved six curves' tops by 0.3% on average. A search on a wider grid, with about four times the points, found no lower unbroken path for any of 20 curves drawn at random.", "geometry_r2SCAN": {"vector_in_the_printed_cells_ang": [-1.25, 2.165, 0.0], "its_length_ang": 2.5, "gap_between_the_atomic_planes_ang": 2.041}, "straight_path": {"highest_energy_mJ_per_m2": {"r2SCAN": 790, "PBEsol": 774, "RPBE": 649, "LDA": 796}, "agreement": "The methods agree on the sign. They span 147, or 20% of their mean size.", "its_share_of_the_vector": 0.53, "steepest_slope_r2SCAN_GPa": 9.55, "curve_r2SCAN": {"share_of_the_vector": [0.1, 0.2, 0.3, 0.4, 0.5, 0.53, 0.6, 0.7, 0.8, 0.9, 1.0], "energy_mJ_per_m2": [89.6, 297, 528, 704, 786, 790, 760, 630, 430, 245, 169], "restoring_stress_GPa": [6.62, 9.55, 8.65, 5.41, 1.15, -0.18, -3.22, -6.84, -8.17, -5.68, 0.0], "expansion_along_the_normal_ang": [0.02, 0.06, 0.11, 0.15, 0.16, 0.16, 0.15, 0.11, 0.06, 0.02, 0.0], "shortest_distance_across_the_plane_ang": ["Ga–Ni 2.40", "Ga–Ni 2.35", "Ni–Ni 2.33", "Ni–Ni 2.32", "Ni–Ni 2.32", "Ni–Ni 2.32", "Ni–Ni 2.32", "Ni–Ni 2.31", "Ni–Ni 2.33", "Ni–Ni 2.38", "Ni–Ni 2.47"]}, "at_the_highest_point_r2SCAN": {"on_the_coarser_mesh_mJ_per_m2": 762, "nearest_inequivalent_atoms": [{"element": "Ga", "height_ang": -1.11, "neighbours_ang": "1 Ni at 2.339, 2 Ni at 2.450, 1 Ni at 2.455, 6 Ni at 2.501, 1 Ga at 2.988, 1 Ni at 2.999", "bader_charge_e": 0.4}, {"element": "Ni", "height_ang": -1.05, "neighbours_ang": "1 Ni at 2.320, 1 Ga at 2.493, 4 Ni at 2.500, 2 Ga at 2.501, 2 Ni at 2.507, 1 Ni at 2.884, 1 Ni at 2.914", "bader_charge_e": -0.13}, {"element": "Ni", "height_ang": -1.05, "neighbours_ang": "1 Ni at 2.320, 1 Ga at 2.493, 5 Ni at 2.501, 2 Ga at 2.501, 1 Ni at 2.505, 1 Ni at 2.885, 1 Ga at 2.999", "bader_charge_e": -0.12}, {"element": "Ni", "height_ang": -1.0, "neighbours_ang": "1 Ga at 2.339, 4 Ni at 2.500, 2 Ga at 2.502, 1 Ga at 2.531, 2 Ni at 2.545, 1 Ni at 2.814, 1 Ni at 2.914", "bader_charge_e": -0.16}, {"element": "Ni", "height_ang": 1.11, "neighbours_ang": "1 Ga at 2.339, 4 Ni at 2.500, 2 Ga at 2.502, 1 Ga at 2.531, 2 Ni at 2.545, 1 Ni at 2.814, 1 Ni at 2.914", "bader_charge_e": -0.16}, {"element": "Ni", "height_ang": 1.16, "neighbours_ang": "1 Ni at 2.320, 1 Ga at 2.493, 4 Ni at 2.500, 2 Ga at 2.501, 2 Ni at 2.507, 1 Ni at 2.884, 1 Ni at 2.914", "bader_charge_e": -0.13}], "cell_ang": [[5.0, 0.0, 0.0], [2.5, 4.33, 0.0], [1.837, -0.296, 22.61]], "atoms_ang": ["Ni 3.750 3.608 1.001", "Ni 5.000 1.443 1.001", "Ni 6.250 3.608 1.001", "Ga 2.500 1.443 1.000", "Ni 3.750 0.722 3.042", "Ni 2.500 2.887 3.042", "Ni 1.250 0.722 3.041", "Ga 5.000 2.887 3.039", "Ni 6.250 2.165 5.084", "Ni 2.500 0.000 5.083", "Ni 3.750 2.165 5.084", "Ga 5.000 0.000 5.073", "Ni 3.750 3.608 7.115", "Ni 5.000 1.443 7.116", "Ni 6.250 3.608 7.110", "Ga 2.500 1.443 7.130", "Ni 3.750 0.722 9.209", "Ni 2.500 2.887 9.163", "Ni 1.250 0.722 9.163", "Ga 5.000 2.887 9.096", "Ni 5.587 3.312 11.320", "Ni 1.837 1.147 11.366", "Ni 3.087 3.312 11.367", "Ga 4.337 1.147 11.433", "Ni 5.587 0.426 13.414", "Ni 4.337 2.591 13.414", "Ni 3.087 0.426 13.419", "Ga 6.837 2.591 13.400", "Ni 3.087 1.869 15.445", "Ni 6.837 4.034 15.446", "Ni 5.587 1.869 15.446", "Ga 4.337 4.034 15.456", "Ni 5.587 3.312 17.488", "Ni 6.837 1.147 17.488", "Ni 8.087 3.312 17.488", "Ga 4.337 1.147 17.490", "Ni 5.587 0.426 19.528", "Ni 4.337 2.591 19.529", "Ni 3.087 0.426 19.529", "Ga 6.837 2.591 19.530", "Ni 3.087 1.869 21.570", "Ni 6.837 4.034 21.570", "Ni 5.587 1.869 21.570", "Ga 4.337 4.034 21.570"]}}, "free_path": {"highest_energy_mJ_per_m2": {"r2SCAN": 467, "PBEsol": 441, "RPBE": 380, "LDA": 452}, "agreement": "The methods agree on the sign. They span 87, or 20% of their mean size.", "its_share_of_the_vector": 0.72, "curve_r2SCAN": {"share_of_the_vector": [0.1, 0.2, 0.3, 0.4, 0.5, 0.6, 0.7, 0.72, 0.8, 0.9, 1.0], "energy_mJ_per_m2": [81.7, 209, 241, 189, 202, 344, 462, 467, 404, 211, 100], "restoring_stress_GPa": [5.45, 3.94, -0.94, -1.88, 3.56, 6.58, 1.82, 0.26, -5.85, -7.5, 0.0], "expansion_along_the_normal_ang": [0.01, 0.04, 0.04, 0.02, 0.01, 0.04, 0.06, 0.06, 0.05, 0.01, -0.01], "move_to_the_side_ang": [-0.07, -0.24, -0.43, -0.59, -0.64, -0.53, -0.32, -0.27, -0.06, 0.14, 0.23], "shortest_distance_across_the_plane_ang": ["Ga–Ni 2.42", "Ni–Ni 2.42", "Ni–Ni 2.42", "Ni–Ni 2.43", "Ni–Ni 2.45", "Ni–Ni 2.42", "Ni–Ni 2.40", "Ni–Ni 2.39", "Ni–Ni 2.36", "Ni–Ni 2.36", "Ni–Ni 2.44"]}, "at_the_highest_point_r2SCAN": {"on_the_coarser_mesh_mJ_per_m2": 439, "nearest_inequivalent_atoms": [{"element": "Ga", "height_ang": -1.08, "neighbours_ang": "1 Ni at 2.426, 2 Ni at 2.442, 1 Ni at 2.446, 1 Ni at 2.474, 1 Ni at 2.496, 2 Ni at 2.502, 1 Ni at 2.509, 1 Ni at 2.529, 1 Ga at 2.665, 1 Ni at 3.046", "bader_charge_e": 0.41}, {"element": "Ni", "height_ang": -0.98, "neighbours_ang": "1 Ni at 2.387, 1 Ni at 2.472, 1 Ga at 2.474, 1 Ni at 2.491, 1 Ga at 2.499, 2 Ni at 2.500, 2 Ni at 2.508, 1 Ni at 2.522, 1 Ga at 2.529, 1 Ni at 2.967", "bader_charge_e": -0.13}, {"element": "Ni", "height_ang": -0.97, "neighbours_ang": "1 Ni at 2.387, 1 Ni at 2.447, 1 Ni at 2.470, 1 Ni at 2.491, 2 Ga at 2.502, 1 Ni at 2.509, 2 Ni at 2.514, 1 Ga at 2.523, 1 Ni at 2.530, 1 Ni at 3.005, 1 Ga at 3.047", "bader_charge_e": -0.12}, {"element": "Ni", "height_ang": -0.95, "neighbours_ang": "1 Ga at 2.427, 1 Ni at 2.448, 1 Ni at 2.470, 1 Ga at 2.496, 2 Ni at 2.500, 1 Ga at 2.509, 1 Ga at 2.529, 2 Ni at 2.532, 1 Ni at 2.537, 1 Ni at 2.967, 1 Ni at 3.005", "bader_charge_e": -0.16}, {"element": "Ni", "height_ang": 1.08, "neighbours_ang": "1 Ga at 2.426, 1 Ni at 2.448, 1 Ni at 2.470, 1 Ga at 2.496, 2 Ni at 2.500, 1 Ga at 2.509, 1 Ga at 2.529, 2 Ni at 2.532, 1 Ni at 2.538, 1 Ni at 2.967, 1 Ni at 3.005", "bader_charge_e": -0.16}, {"element": "Ni", "height_ang": 1.09, "neighbours_ang": "1 Ni at 2.387, 1 Ni at 2.447, 1 Ni at 2.470, 1 Ni at 2.491, 2 Ga at 2.502, 1 Ni at 2.509, 2 Ni at 2.514, 1 Ga at 2.523, 1 Ni at 2.530, 1 Ni at 3.005, 1 Ga at 3.046", "bader_charge_e": -0.12}], "cell_ang": [[5.0, 0.0, 0.0], [2.5, 4.33, 0.0], [1.832, 0.249, 22.514]], "atoms_ang": ["Ni 3.752 3.609 0.992", "Ni 5.001 1.444 0.992", "Ni 6.252 3.610 0.992", "Ga 2.502 1.444 0.990", "Ni 3.752 0.723 3.033", "Ni 2.503 2.888 3.032", "Ni 1.256 0.725 3.033", "Ga 5.002 2.888 3.030", "Ni 6.253 2.167 5.074", "Ni 5.003 4.332 5.077", "Ni 3.754 2.167 5.076", "Ga 7.505 4.333 5.059", "Ni 3.743 3.604 7.108", "Ni 4.995 1.441 7.106", "Ni 6.265 3.617 7.102", "Ga 2.491 1.438 7.121", "Ni 3.752 0.723 9.194", "Ni 2.481 2.876 9.166", "Ni 1.222 0.705 9.175", "Ga 5.008 2.891 9.070", "Ni 5.579 3.856 11.221", "Ni 1.851 1.704 11.249", "Ni 3.110 3.874 11.240", "Ga 4.323 1.688 11.346", "Ni 5.588 0.975 13.308", "Ni 4.336 3.138 13.309", "Ni 3.065 0.962 13.314", "Ga 6.840 3.141 13.294", "Ni 3.078 2.412 15.341", "Ni 4.328 0.247 15.338", "Ni 5.577 2.412 15.340", "Ga 1.826 0.246 15.357", "Ni 5.579 3.856 17.383", "Ni 6.828 1.691 17.383", "Ni 8.075 3.854 17.382", "Ga 4.329 1.691 17.385", "Ni 5.579 0.970 19.423", "Ni 4.329 3.135 19.423", "Ni 3.079 0.969 19.424", "Ga 6.829 3.135 19.425", "Ni 3.082 2.414 21.465", "Ni 4.332 0.249 21.465", "Ni 5.581 2.414 21.465", "Ga 1.832 0.249 21.465"]}}, "energy_at_the_straight_path's_end_mJ_per_m2": {"r2SCAN": 169, "PBEsol": 150, "RPBE": 135, "LDA": 147}, "perfect_crystal_r2SCAN": {"space_group": "Pm-3m (221)", "unstrained_cell_to_which_the_indices_refer": {"a_ang": 3.535, "b_ang": 3.535, "c_ang": 3.535, "alpha": 90.0, "beta": 90.0, "gamma": 90.0}, "bulk_modulus_at_fixed_shape_and_sites_GPa": 206, "atoms": [{"element": "Ni", "neighbours_ang": "4 Ga at 2.500, 8 Ni at 2.500", "bader_charge_e": -0.15}, {"element": "Ga", "neighbours_ang": "12 Ni at 2.500", "bader_charge_e": 0.46}]}, "run_times": ["r²SCAN relaxation of the perfect crystal, in the DFT code (4 atoms): 32 s on 8 vCPUs (AMD EPYC).", "a search of paths of slip on the learned potential PET-MAD (24 atoms): 36 s on 16 vCPUs (AMD EPYC).", "r²SCAN single points of the perfect crystal, in the DFT code (44 atoms): 591 s on 8 vCPUs (Intel Xeon).", "r²SCAN relaxations and single points along a slip, in the DFT code, 23 runs (44 atoms): 197 to 893 s each on 16 vCPUs (AMD EPYC, AMD EPYC 9755, Intel Xeon, Intel Xeon 6975P-C, Intel Xeon Platinum 8488C).", "PBEsol search for the perfect crystal's volume, in the DFT code (4 atoms): 5 s on 8 vCPUs (AMD EPYC).", "PBEsol single points on r²SCAN's structures, in the DFT code (44 atoms): 128 s on 16 vCPUs (AMD EPYC).", "RPBE search for the perfect crystal's volume, in the DFT code (4 atoms): 9 s on 8 vCPUs (AMD EPYC).", "RPBE single points on r²SCAN's structures, in the DFT code (44 atoms): 358 s on 16 vCPUs (Intel Xeon).", "LDA search for the perfect crystal's volume, in the DFT code (4 atoms): 6 s on 8 vCPUs (AMD EPYC).", "LDA single points on r²SCAN's structures, in the DFT code (44 atoms): 200 s on 16 vCPUs (AMD EPYC)."]}